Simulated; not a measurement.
{"formula": "Ti3Cu4Si6", "space_group": "I4/mmm", "property": "orbital make-up of the electronic states", "method": {"name": "r²SCAN, with Löwdin's projections of the states", "program": "our DFT code", "known_error": "In our tests on 61 crystals, our DFT code and VASP agreed within 0.05 eV on a centre and 1 point on a share nine times in ten, but another choice of orbitals often changes a share by 10 to 60% of itself, and typically moves a centre by 0.1 eV, or by 0.3 for an early metal's d and 0.7 for a metal's p."}, "notes": ["Our DFT code projects the states on free atoms' orbitals, made orthogonal by Löwdin's method, and our own script averages over energy, so counts and shares are approximate.", "A shell's centre is the mean energy of the middle 80% of its filled states, over all its element's atoms, and its marks are the means around their 10% and 90% points. Its count includes its share of the bonds, so a formally empty shell has one too.", "Energies are from the Fermi level, and states are counted down to −12 eV, or −17 for Ti 3d and Si 3p. A shell may have gaps between its marks, so its centre is a mean and needn't be a level. Weight in a distant band can pull a mark far out, and the centre too.", "Densities of states are of both spins, and are converged to about 5%, except beside narrow peaks and in dips. Those at the Fermi level are averaged over about 0.1 eV, so beside a steep edge they take in its tail.", "The rest of the states lies in shells that aren't named, such as most elements' outer s, or in no orbital, as between the atoms. Most metals' empty p shells aren't projected on, so their neighbours' counts and shares take in part of that weight."], "values": {"filled_shells": {"Ti 3d": {"electrons_per_atom": 3.2, "centre_eV": -2.07, "lower_mark_eV": -6.0, "upper_mark_eV": -0.4}, "Cu 3d": {"electrons_per_atom": 9.7, "centre_eV": -4.15, "lower_mark_eV": -5.5, "upper_mark_eV": -2.7}, "Si 3p": {"electrons_per_atom": 3.1, "centre_eV": -4.14, "lower_mark_eV": -8.3, "upper_mark_eV": -1.3}}, "states_at_the_fermi_level_per_eV_per_atom": 0.27, "mean_states_per_eV_per_atom_in_ranges_from_the_fermi_level": {"−1.5 to 0 eV": 0.42, "−0.3 to 0 eV": 0.26, "0 to 0.3 eV": 0.26, "0 to 1.5 eV": 0.39}, "shares_at_the_fermi_level_percent": {"Ti 3d": 61, "Si 3p": 22, "Cu 3d": 7, "the rest": 10}, "states_at_the_fermi_level_per_eV_per_atom_of_its_element": {"Ti 3d": 0.71, "Cu 3d": 0.061, "Si 3p": 0.13}}, "structure": {"cell": {"a": 3.581, "c": 27.262}, "sites": [["Ti", "2a", 0, 0, 0], ["Ti", "4e", 0, 0, 0.3222], ["Cu", "8g", 0, 0.5, 0.0947], ["Si", "4d", 0, 0.5, 0.25], ["Si", "4e", 0, 0, 0.1544], ["Si", "4e", 0, 0, 0.4587]], "relaxed_in": "r²SCAN", "starting_structure": "a guess, made by putting other elements into another crystal's structure, and relaxing or resizing it with learned potentials"}, "ground_state": {"method": "r²SCAN", "program": "our DFT code", "energy_above_hull_meV_per_atom": 11, "magnetic_order": "none"}, "notes_on_the_results": {"notes": ["Within 1.5 eV of the Fermi level the density of states, per eV and atom and averaged over about 0.1 eV, is highest (0.78) at +1.40 eV. Within 1.5 eV of the Fermi level it is lowest (0.25) at −0.20 eV."]}, "run_times": {"this_property": ["Our DFT code, r²SCAN single point with density of states (13 atoms, 10×10×10 k-mesh, 19×19×19 k-mesh for the density of states): 45 s on 16 vCPUs (AMD EPYC)."]}}